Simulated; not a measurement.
{"material": "P6₃/mmc CuS(0001) on R-3c AlF₃(10-11)", "family": "metals on semiconductors and insulators", "design": {"substrate": "AlF3", "film": "CuS", "fit": 1}, "method": "One abrupt interface between two stoichiometric slabs in vacuum, at 0 K, with the film strained to the substrate. Indices are on the axes of each space group's standard setting. Each crystal was relaxed beforehand in r²SCAN+rVV10 in VASP. The learned potential PET-MAD ranked its faces and endings, and with D3 chose the arrangement, and but for magnetic metals and some other magnets set the film's thinning and inner displacements and each slab's far face, which DFT holds as they are. r²SCAN+rVV10 in our DFT code (PAW, 480 eV, dipole correction) relaxed up to 6 Å on each side of the interface, and the same atoms of each slab alone, for up to three pairs of endings. The values are those of the pair whose joined cell has the lowest energy in that DFT, once their unlike far faces are allowed for. The joined cells have the same atoms, and what one far face costs more than another is taken from single points of the same method, on slabs as wide as one repeat of the ending, which have those far faces, as the potential relaxed them, under the same top. Band edges are those of the unstrained bulk crystals in HSE06, plus any spin–orbit shift, lined up by the atoms' potentials in each slab's middle, and followed to the interface along any field there.", "check_against_measurements": {"summary": "The barriers were compared with published measurements on 249 pairs, whatever face was measured and with a pair's two barriers related by its measured gap, and were 0.45 eV off for electrons and 0.53 for holes (root mean square), with the largest misses on wide gaps. Their differences between two substrates under one metal beat predicting none, though for electrons only narrowly without the gaps of over 5 eV, but those between two metals on one substrate didn't: they were 0.44 eV off against 0.38, though 70% of those measured at 0.2 eV or more had the right sign. The works were compared with those of 62 pairs, mostly from liquid drops on ceramics or glass and then raised by 28% (the median by which the solid metals' calculated surface energies exceed their liquids' measured surface tensions), and were 0.76 J/m² too high on average, most of all on nitrides, SiC and diamond, and their differences were worse than predicting none (1.04 against 0.54 J/m²). The dipole is unchecked. Where two metals' barriers were calculated to differ by 0.65 eV or more, the measured difference was typically a third of that, so a ranking of metals is the calculation's, and may not hold in real contacts. The 25 electron barriers that were calculated at 0.6 eV or less, with 1.5 eV or more for holes, were 0.5 eV too low on average. About a fifth of the library was added after this comparison: most of its magnets, ordered alloys and semimetals, every crystal of over 24 atoms, and those with Pr, Nd or a noble gas. Eleven electron barriers with those metals, seven of them Cr's, were then 0.77 eV off, or 0.43 without Cr on BN, which was 2.2 eV too low. Three more were stopped unfinished.", "properties": {"electron barrier": {"bar": "missed, with an error in a change of substrate of 0.63 eV, against a bar of 0.40 and 1.31 for predicting no change", "least_change_taken_as_resolved": "0.65 eV"}, "hole barrier": {"bar": "missed, with an error in a change of substrate of 0.80 eV, against a bar of 0.40 and 1.71 for predicting no change", "least_change_taken_as_resolved": "0.8 eV"}}, "failed": {"a barrier's change between two metals on one substrate": "an error of 0.44 eV, against a bar of 0.40 and 0.38 for predicting no change", "work of separation": "an error in a change of 1.04 J/m², against a bar of 0.45 and 0.54 for predicting no change"}}, "known_limit": "Against measurements of liquid metals on crystals with a gap, this method's works of separation did worse than predicting no change. They are those of ideal, clean faces, and can be many times the measured ones, above all on diamond, SiC and nitrides. Our DFT code often warns that a k-mesh, which is shifted off Γ, lacks the crystal's symmetry. For 107 bulk crystals with that warning, the HSE06 gaps were within 0.1 eV of VASP's. Its effect on the slabs is untested.", "warnings": ["Nothing tests how far the two crystals would react in time, or whether this interface could be grown. Other faces, endings or oxygen contents can give very different values."], "caution": "Some of these results are doubtful; see the notes after them.", "substrate": {"formula": "AlF3", "space_group": "R-3c", "lattice_lengths_A": [4.795, 4.795, 12.48], "face": "(10-11)", "cells_in_the_ending": 2, "outer_planes_before_relaxing": "F, F₂ at 0.4 Å, Al₂ at 1.0 Å, F₂ at 1.6 Å", "on_the_relaxed_bare_face": "each element's outermost atom lies at a depth of 0.0 Å for F and 1.5 Å for Al", "hse06_gap_eV": 10.75, "r2scan_rvv10_gap_without_spin_orbit_coupling_eV": 9.22, "spin_orbit_coupling_included": false, "bare_ionisation_energy_eV": 14.06, "bare_electron_affinity_eV": 3.32}, "film": {"formula": "CuS", "space_group": "P6_3/mmc", "lattice_lengths_A": [3.755, 3.755, 16.253], "face": "(0001)", "cells_in_the_ending": 1, "outer_planes_before_relaxing": "CuS, Cu at 2.3 Å", "on_the_relaxed_bare_face": "each element's outermost atom lies at a depth of 0.0 Å for S and 0.0 Å for Cu", "note": "The lattice lengths are the unstrained crystal's, and the bare levels the strained film's.", "bare_work_function_eV": 5.59}, "fit": "7 cells of CuS(0001) on 4 of AlF₃(10-11), with [1-540] along [1-210], in 84.1 Å² and 244 atoms; the film is strained by +1.9% and −3.5% in the plane and +0.4% along its normal", "values": {"electron_barrier_eV": 2.35, "hole_barrier_eV": 8.39, "work_of_separation_J_per_m2": 0.19, "shortest_distance_across_A": 2.62, "interface_dipole_eV": -0.08}, "standard_errors": {}, "definitions": {"electron_barrier_eV": "The substrate's conduction edge less the Fermi level.", "hole_barrier_eV": "The Fermi level less the substrate's valence edge.", "work_of_separation_J_per_m2": "The energy to part the interface into two relaxed slabs, with the film still strained.", "shortest_distance_across_A": "The shortest distance between an atom of the substrate and one of the film.", "interface_dipole_eV": "How far joining raises the film's levels against the substrate's, from where a common vacuum level puts them."}, "search": ["the learned potential PET-MAD, with D3's dispersion, relaxed 64 placings of 2 pairs of endings, and has a work of separation of 0.32 J/m² for this one", "AlF₃(10-11) is made neutral by a partly filled outer plane, and ends, before relaxing and in 2 cells of its face, in F, F₂ at 0.4 Å, Al₂ at 1.0 Å, F₂ at 1.6 Å", "CuS ends, before relaxing and in one cell of its face, in CuS, Cu at 2.3 Å"], "other_endings": null, "bonding": "shortest distance across 2.62 Å (Cu–F, the film's atom first); contacts within 1.17 times their covalent radii and 0.7 Å of both atoms' shortest: none", "structure": {"cell_A": [[-9.59, 0.0, 0.0], [4.795, -8.768, 0.0], [0.0, 0.0, 50.4]], "symbols": "F F F Al Al F F F F F F Al Al F F F F F F Al Al F F F F F F Al Al F F F F F F Al Al F F F F F F Al Al F F F F F F Al Al F F F F F F Al Al F F F F F F Al Al F F F F F F Al Al F F F F F F Al Al F F F F F F Al Al F F F F F F Al Al F F F F F F Al Al F F F F F F Al Al F F F F F F Al Al F F F F F F Al Al F F F F F F Al Al F F F F F F Al Al F F F F F F Al Al F F F Cu S S Cu Cu S Cu S S Cu Cu S Cu S S Cu Cu S Cu S S Cu Cu S Cu S S Cu Cu S Cu S S Cu Cu S Cu S S Cu Cu S Cu S S Cu Cu S Cu S S Cu Cu S Cu S S Cu Cu S Cu S S Cu Cu S Cu S S Cu Cu S Cu S S Cu Cu S Cu S S Cu Cu S", "substrate_atoms": 160, "positions_from_the_learned_potential_A": [[4.54, -8.57, 6.96], [0.14, -3.13, 8.24], [-2.34, -3.41, 7.05], [4.35, -7.99, 8.48], [-1.7, -3.61, 8.53], [-5.97, -4.31, 9.06], [-0.98, -5.08, 9.09], [-4.67, -6.45, 9.05], [-1.74, -2.35, 9.69], [1.38, -4.39, 9.96], [-3.34, -4.29, 9.49], [0.01, -5.33, 10.59], [-4.83, -5.07, 10.22], [-1.38, -6.22, 11.11], [-8.62, -1.73, 11.01], [-5.25, -3.81, 11.41], [-0.52, -3.84, 11.45], [-3.79, -5.88, 11.56], [-1.45, -1.5, 11.96], [-2.43, -6.78, 12.42], [0.03, -2.39, 12.42], [-3.35, -3.3, 13.01], [1.44, -3.3, 13.01], [-1.91, -5.36, 13.41], [0.48, -0.97, 13.41], [-3.35, -7.42, 13.81], [-0.96, -3.03, 13.81], [-4.8, -8.32, 14.4], [-2.4, -3.93, 14.4], [0.96, -4.83, 14.98], [-3.84, -4.83, 14.98], [-2.88, -2.51, 15.38], [-5.28, -6.89, 15.38], [-1.44, -4.57, 15.78], [-6.24, -4.57, 15.78], [-0.0, -5.47, 16.37], [-4.8, -5.47, 16.37], [-0.96, -1.99, 16.95], [-3.35, -6.37, 16.95], [0.48, -4.05, 17.35], [-4.31, -4.05, 17.35], [-0.96, -6.11, 17.75], [-5.75, -6.11, 17.75], [-2.4, -7.01, 18.34], [-0.0, -2.62, 18.34], [-3.84, -7.91, 18.92], [-1.44, -3.52, 18.92], [-0.48, -1.2, 19.32], [-2.88, -5.58, 19.32], [0.96, -3.26, 19.72], [-3.84, -3.26, 19.72], [-4.8, -8.54, 20.31], [-2.4, -4.16, 20.31], [-5.75, -5.06, 20.89], [-0.96, -5.06, 20.89], [-4.31, -7.12, 21.29], [-1.91, -2.74, 21.29], [1.44, -4.78, 21.72], [-3.34, -4.8, 21.72], [-0.0, -5.68, 22.27], [-4.79, -5.71, 22.24], [-1.47, -6.56, 22.91], [0.95, -2.2, 22.82], [-5.33, -4.3, 23.2], [-0.51, -4.27, 23.32], [-3.86, -6.32, 23.71], [-1.45, -1.94, 23.69], [-2.45, -7.3, 24.22], [0.04, -2.78, 24.22], [-3.29, -3.83, 24.66], [1.48, -3.71, 24.77], [-1.87, -5.96, 25.36], [0.56, -1.4, 25.24], [-3.27, -8.0, 25.64], [-0.86, -3.46, 25.69], [2.31, -4.37, 26.18], [-2.26, -4.38, 25.91], [-1.22, -0.97, 26.89], [-3.06, -4.32, 27.33], [-5.05, -7.37, 27.21], [2.14, -4.18, 6.96], [2.53, -7.51, 8.24], [0.05, -7.8, 7.05], [1.95, -3.61, 8.48], [0.7, -8.0, 8.53], [-3.57, -8.7, 9.06], [-3.38, -0.69, 9.09], [-7.07, -2.06, 9.05], [0.66, -6.74, 9.69], [-1.02, -0.01, 9.96], [-0.94, -8.67, 9.49], [-2.39, -0.95, 10.59], [-7.22, -0.69, 10.22], [-3.78, -1.84, 11.11], [-6.23, -6.11, 11.01], [-2.86, -8.2, 11.41], [1.88, -8.23, 11.45], [-6.19, -1.5, 11.56], [0.95, -5.88, 11.96], [-4.83, -2.39, 12.42], [2.43, -6.78, 12.42], [-0.96, -7.68, 13.01], [3.84, -7.68, 13.01], [-4.31, -0.97, 13.41], [2.88, -5.36, 13.41], [-5.75, -3.03, 13.81], [1.44, -7.42, 13.81], [-7.19, -3.93, 14.4], [-0.0, -8.32, 14.4], [-1.44, -0.45, 14.98], [-6.24, -0.45, 14.98], [-0.48, -6.89, 15.38], [-7.68, -2.51, 15.38], [-3.84, -0.19, 15.78], [-8.63, -0.19, 15.78], [-2.4, -1.09, 16.37], [-7.19, -1.09, 16.37], [1.44, -6.37, 16.95], [-5.75, -1.99, 16.95], [2.88, -8.43, 17.35], [-1.91, -8.43, 17.35], [-3.35, -1.72, 17.75], [-8.15, -1.72, 17.75], [-4.8, -2.62, 18.34], [2.4, -7.01, 18.34], [-6.24, -3.52, 18.92], [0.96, -7.91, 18.92], [1.91, -5.58, 19.32], [-5.28, -1.2, 19.32], [3.35, -7.64, 19.72], [-1.44, -7.64, 19.72], [-7.19, -4.16, 20.31], [-0.0, -8.54, 20.31], [-8.15, -0.68, 20.89], [-3.35, -0.68, 20.89], [-6.71, -2.74, 21.29], [0.48, -7.12, 21.29], [-0.96, -0.39, 21.73], [-5.74, -0.4, 21.73], [-2.4, -1.3, 22.26], [-7.19, -1.32, 22.24], [-3.86, -2.2, 22.88], [3.33, -6.59, 22.82], [-2.93, -8.67, 23.23], [1.86, -8.66, 23.31], [-6.24, -1.93, 23.7], [0.94, -6.33, 23.7], [-4.84, -2.93, 24.19], [2.42, -7.19, 24.22], [-0.92, -8.2, 24.71], [3.85, -8.13, 24.73], [-4.23, -1.6, 25.32], [2.93, -5.83, 25.27], [-5.65, -3.66, 25.59], [1.51, -7.87, 25.71], [4.7, -8.71, 26.17], [-4.68, -0.06, 25.92], [1.07, -5.32, 26.86], [-5.48, -0.15, 27.34], [-7.23, -3.14, 27.34], [-4.18, -2.46, 43.44], [-5.49, -0.76, 43.22], [-5.45, -0.77, 41.03], [-3.35, -0.32, 40.33], [-3.99, -2.41, 38.03], [-3.35, -0.35, 38.03], [-3.32, -0.32, 35.7], [-5.41, -0.77, 34.99], [-5.43, -0.78, 32.9], [-4.1, -2.47, 32.13], [-3.54, -0.43, 29.83], [-4.23, -2.49, 29.88], [3.36, -8.73, 43.44], [2.04, -7.02, 43.22], [2.08, -7.03, 41.03], [-5.41, -6.58, 40.33], [3.55, -8.67, 38.03], [-5.41, -6.61, 38.03], [-5.37, -6.59, 35.7], [2.12, -7.03, 34.99], [2.11, -7.04, 32.9], [3.43, -8.74, 32.18], [-5.44, -6.79, 29.39], [3.38, -8.76, 29.94], [-0.75, -3.72, 43.44], [-2.07, -2.01, 43.22], [-2.03, -2.02, 41.03], [0.07, -1.57, 40.33], [-0.56, -3.66, 38.03], [0.07, -1.6, 38.03], [0.11, -1.58, 35.7], [-1.99, -2.02, 34.99], [-2.0, -2.04, 32.9], [-0.66, -3.73, 32.12], [-0.1, -1.69, 29.73], [-0.7, -3.77, 29.85], [-3.49, -6.22, 43.44], [-4.81, -4.52, 43.22], [-4.77, -4.53, 41.03], [-2.67, -4.08, 40.33], [-3.3, -6.17, 38.03], [-2.67, -4.11, 38.03], [-2.63, -4.08, 35.7], [-4.73, -4.53, 34.99], [-4.74, -4.54, 32.9], [-3.41, -6.24, 32.17], [-2.84, -4.16, 29.79], [-3.4, -6.25, 29.93], [-7.6, -1.21, 43.44], [-4.12, -8.27, 43.22], [-4.08, -8.29, 41.03], [-1.98, -7.84, 40.33], [-7.41, -1.16, 38.03], [-1.98, -7.87, 38.03], [-1.95, -7.84, 35.7], [-4.04, -8.28, 34.99], [-4.06, -8.3, 32.9], [-7.53, -1.22, 32.14], [-2.05, -7.94, 29.8], [-7.57, -1.21, 29.87], [2.67, -4.97, 43.44], [1.36, -3.26, 43.22], [1.4, -3.28, 41.03], [-6.09, -2.83, 40.33], [-6.73, -4.91, 38.03], [-6.09, -2.86, 38.03], [-6.06, -2.83, 35.7], [1.44, -3.27, 34.99], [1.43, -3.29, 32.89], [-6.83, -4.98, 32.13], [-6.34, -2.98, 29.48], [-6.73, -5.09, 29.88], [-0.07, -7.48, 43.44], [-1.38, -5.77, 43.22], [-1.34, -5.78, 41.03], [0.76, -5.33, 40.33], [0.12, -7.42, 38.03], [0.76, -5.36, 38.03], [0.79, -5.33, 35.7], [-1.3, -5.78, 34.99], [-1.31, -5.78, 32.9], [0.02, -7.48, 32.15], [0.74, -5.37, 29.54], [0.04, -7.4, 29.91]], "relaxed_positions_A": [[4.54, -8.57, 6.96], [0.14, -3.13, 8.24], [-2.34, -3.41, 7.05], [4.35, -7.99, 8.48], [-1.7, -3.61, 8.53], [-5.97, -4.31, 9.06], [-0.98, -5.08, 9.09], [-4.67, -6.45, 9.05], [-1.74, -2.35, 9.69], [1.38, -4.39, 9.96], [-3.34, -4.29, 9.49], [0.01, -5.33, 10.59], [-4.83, -5.07, 10.22], [-1.38, -6.22, 11.11], [-8.62, -1.73, 11.01], [-5.25, -3.81, 11.41], [-0.52, -3.84, 11.45], [-3.79, -5.88, 11.56], [-1.45, -1.5, 11.96], [-2.43, -6.78, 12.42], [0.03, -2.39, 12.42], [-3.35, -3.3, 13.01], [1.44, -3.3, 13.01], [-1.91, -5.36, 13.41], [0.48, -0.97, 13.41], [-3.35, -7.42, 13.81], [-0.96, -3.03, 13.81], [-4.8, -8.32, 14.4], [-2.4, -3.93, 14.4], [0.96, -4.83, 14.98], [-3.84, -4.83, 14.98], [-2.88, -2.51, 15.38], [-5.28, -6.89, 15.38], [-1.44, -4.57, 15.78], [-6.24, -4.57, 15.78], [0.0, -5.47, 16.37], [-4.8, -5.47, 16.37], [-0.96, -1.99, 16.95], [-3.35, -6.37, 16.95], [0.48, -4.05, 17.35], [-4.31, -4.05, 17.35], [-0.96, -6.11, 17.75], [-5.75, -6.11, 17.75], [-2.4, -7.01, 18.34], [0.0, -2.62, 18.34], [-3.84, -7.91, 18.92], [-1.44, -3.52, 18.92], [-0.48, -1.2, 19.32], [-2.88, -5.58, 19.32], [0.96, -3.26, 19.72], [-3.84, -3.26, 19.72], [-4.8, -8.54, 20.31], [-2.4, -4.16, 20.31], [-5.75, -5.06, 20.89], [-0.96, -5.06, 20.89], [-4.31, -7.12, 21.29], [-1.91, -2.74, 21.29], [1.43, -4.79, 21.69], [-3.35, -4.8, 21.69], [-0.0, -5.69, 22.29], [-4.79, -5.71, 22.27], [-1.45, -6.57, 22.94], [0.94, -2.19, 22.81], [-5.29, -4.28, 23.21], [-0.51, -4.25, 23.28], [-3.84, -6.33, 23.69], [-1.44, -1.95, 23.68], [-2.44, -7.29, 24.28], [0.05, -2.8, 24.24], [-3.3, -3.81, 24.73], [1.5, -3.72, 24.69], [-1.92, -5.92, 25.38], [0.57, -1.43, 25.24], [-3.31, -8.03, 25.61], [-0.86, -3.49, 25.67], [2.24, -4.4, 26.17], [-2.27, -4.36, 26.01], [-1.43, -1.03, 26.62], [-3.1, -4.27, 27.39], [-5.09, -7.47, 27.2], [2.14, -4.18, 6.96], [2.53, -7.51, 8.24], [0.05, -7.8, 7.05], [1.95, -3.61, 8.48], [0.7, -8.0, 8.53], [-3.57, -8.7, 9.06], [-3.38, -0.69, 9.09], [-7.07, -2.06, 9.05], [0.66, -6.74, 9.69], [-1.02, -0.01, 9.96], [-0.94, -8.67, 9.49], [-2.39, -0.95, 10.59], [-7.22, -0.69, 10.22], [-3.78, -1.84, 11.11], [-6.23, -6.11, 11.01], [-2.86, -8.2, 11.41], [1.88, -8.23, 11.45], [-6.19, -1.5, 11.56], [0.95, -5.88, 11.96], [-4.83, -2.39, 12.42], [2.43, -6.78, 12.42], [-0.96, -7.68, 13.01], [3.84, -7.68, 13.01], [-4.31, -0.97, 13.41], [2.88, -5.36, 13.41], [-5.75, -3.03, 13.81], [1.44, -7.42, 13.81], [-7.19, -3.93, 14.4], [0.0, -8.32, 14.4], [-1.44, -0.45, 14.98], [-6.24, -0.45, 14.98], [-0.48, -6.89, 15.38], [-7.68, -2.51, 15.38], [-3.84, -0.19, 15.78], [-8.63, -0.19, 15.78], [-2.4, -1.09, 16.37], [-7.19, -1.09, 16.37], [1.44, -6.37, 16.95], [-5.75, -1.99, 16.95], [2.88, -8.43, 17.35], [-1.91, -8.43, 17.35], [-3.35, -1.72, 17.75], [-8.15, -1.72, 17.75], [-4.8, -2.62, 18.34], [2.4, -7.01, 18.34], [-6.24, -3.52, 18.92], [0.96, -7.91, 18.92], [1.91, -5.58, 19.32], [-5.28, -1.2, 19.32], [3.35, -7.64, 19.72], [-1.44, -7.64, 19.72], [-7.19, -4.16, 20.31], [0.0, -8.54, 20.31], [-8.15, -0.68, 20.89], [-3.35, -0.68, 20.89], [-6.71, -2.74, 21.29], [0.48, -7.12, 21.29], [-0.97, -0.4, 21.69], [-5.75, -0.41, 21.69], [-2.41, -1.31, 22.29], [-7.19, -1.32, 22.27], [-3.85, -2.21, 22.89], [3.34, -6.59, 22.82], [-2.88, -8.66, 23.23], [1.88, -8.64, 23.28], [-6.23, -1.93, 23.68], [0.96, -6.34, 23.68], [-4.84, -2.92, 24.25], [2.44, -7.19, 24.25], [-0.92, -8.17, 24.79], [3.89, -8.11, 24.67], [-4.28, -1.56, 25.34], [2.97, -5.82, 25.25], [-5.7, -3.64, 25.6], [1.52, -7.89, 25.68], [4.63, -8.77, 26.16], [-4.67, -0.03, 26.03], [0.95, -5.4, 26.64], [-5.5, -0.15, 27.41], [-7.45, -3.13, 27.26], [-4.17, -2.42, 43.48], [-5.49, -0.72, 43.26], [-5.45, -0.73, 41.07], [-3.35, -0.28, 40.37], [-3.98, -2.37, 38.06], [-3.35, -0.31, 38.06], [-3.31, -0.28, 35.74], [-5.41, -0.73, 35.03], [-5.41, -0.72, 32.94], [-4.08, -2.42, 32.14], [-3.52, -0.38, 29.94], [-4.21, -2.42, 29.87], [3.36, -8.69, 43.48], [2.04, -6.98, 43.26], [2.08, -6.99, 41.07], [-5.4, -6.54, 40.37], [3.55, -8.63, 38.06], [-5.4, -6.57, 38.06], [-5.37, -6.54, 35.74], [2.13, -6.99, 35.03], [2.13, -6.98, 32.94], [3.45, -8.69, 32.18], [-5.49, -6.72, 29.68], [3.39, -8.74, 29.93], [-0.75, -3.67, 43.48], [-2.07, -1.97, 43.26], [-2.03, -1.98, 41.07], [0.08, -1.53, 40.37], [-0.56, -3.62, 38.06], [0.08, -1.56, 38.06], [0.11, -1.53, 35.74], [-1.98, -1.98, 35.03], [-1.98, -1.98, 32.94], [-0.65, -3.67, 32.13], [-0.05, -1.65, 29.85], [-0.75, -3.7, 29.85], [-3.49, -6.18, 43.48], [-4.81, -4.47, 43.26], [-4.77, -4.49, 41.07], [-2.66, -4.04, 40.37], [-3.3, -6.12, 38.06], [-2.66, -4.07, 38.06], [-2.63, -4.04, 35.74], [-4.72, -4.48, 35.03], [-4.72, -4.48, 32.93], [-3.39, -6.18, 32.17], [-2.87, -4.11, 30.0], [-3.42, -6.21, 29.92], [-7.6, -1.17, 43.48], [-4.12, -8.23, 43.26], [-4.08, -8.24, 41.07], [-1.98, -7.79, 40.37], [-7.41, -1.11, 38.06], [-1.98, -7.82, 38.06], [-1.94, -7.8, 35.74], [-4.04, -8.24, 35.03], [-4.04, -8.24, 32.94], [-7.51, -1.17, 32.17], [-2.05, -7.87, 29.9], [-7.56, -1.14, 29.9], [2.68, -4.93, 43.48], [1.36, -3.22, 43.26], [1.4, -3.23, 41.07], [-6.09, -2.78, 40.37], [-6.72, -4.87, 38.06], [-6.09, -2.81, 38.06], [-6.05, -2.79, 35.74], [1.44, -3.23, 35.03], [1.44, -3.23, 32.93], [-6.81, -4.92, 32.14], [-6.32, -2.9, 29.66], [-6.79, -5.01, 29.87], [-0.06, -7.43, 43.48], [-1.38, -5.73, 43.26], [-1.34, -5.74, 41.07], [0.76, -5.29, 40.37], [0.13, -7.38, 38.06], [0.76, -5.32, 38.06], [0.8, -5.29, 35.74], [-1.3, -5.74, 35.03], [-1.29, -5.73, 32.94], [0.04, -7.43, 32.18], [0.68, -5.31, 29.77], [0.04, -7.37, 29.92]], "largest_force_eV_per_A": 0.144}, "notes_on_the_results": {"warnings": ["AlF₃'s bare levels, and so the dipole, are those of its partly filled plane, and may be far from a real surface's. So may the line-up, where the crystals hardly bond.", "The joined cell has rearranged, moving an atom of F in AlF₃ by 1.4 Å, and another search could end elsewhere.", "Alone, the slab of AlF₃ has rearranged, moving an atom of F by 1.7 Å, much as in the joined cell. Its bare levels are that slab's, and the work is measured against it.", "The comparison with measurements ranked the pairs of endings by their works of separation less the learned potential's costs of cutting their faces, and wasn't repeated with this ranking."], "why_null": "Values of other_endings that aren't known to be sound are left out."}, "run_times": ["structure search with the learned potential PET-MAD and D3 (244 atoms): 1,107 s on 16 vCPUs (AMD EPYC).", "r²SCAN+rVV10 potentials and edges of a bulk crystal in our DFT code (8 atoms): 9 s on 16 vCPUs (AMD EPYC).", "HSE06 band edges of a bulk crystal in our DFT code (8 atoms): 10 s on 16 vCPUs (Intel Xeon).", "r²SCAN+rVV10 relaxation of a slab in our DFT code, 5 runs (84 to 244 atoms): 75 to 1,696 s each on 16 vCPUs (Intel Xeon).", "r²SCAN+rVV10 single point of a slab in our DFT code, 2 runs (244 atoms): 305 to 390 s each on 60 vCPUs (Intel Xeon).", "r²SCAN+rVV10 single point of a slab in our DFT code, 3 runs (84 to 160 atoms): 87 to 192 s each on 16 vCPUs (AMD EPYC, Intel Xeon).", "r²SCAN+rVV10 single points of two or three slabs that differ in their far faces, for the ranking, in our DFT code (12 to 24 atoms): 116 s on 16 vCPUs (Intel Xeon).", "HSE06 band edges of AlF₃, at listed points and over the zone, in our DFT code (8 atoms): 11 s on 16 vCPUs (AMD EPYC)."]}